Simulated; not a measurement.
{"property": "binding of a point defect to a dislocation", "host": "Cu", "host_structure": "fcc", "dislocation": "1/2⟨110⟩ edge dislocation", "burgers_vector": "1/2⟨110⟩, 2.52 Å long", "line": "⟨112⟩", "glide_plane": "{111}", "defect": "Ta in place of Cu", "series": ["Substitutes for Cu, and its vacancy, at the 1/2⟨110⟩ edge dislocation in Cu, by defect", "Ta in place of Cu at the dislocations of Cu, by dislocation", "Substitutional Ta at the 1/2⟨110⟩ edge dislocation in fcc elements, by host"], "definition": "The defect's energy in the perfect crystal less that at its best place found at the core, each over the same cell without it, so that a positive value means attraction. The defect is defined by the atoms added and removed, and may take any shape.", "cell": "A periodic cell of 744 atoms, 8.7 Å long along the line, has two straight dislocations of opposite sign. Each lies 22 Å from the nearest other, and the cell was strained to cancel its mean normal stresses across the line, which leaves shear stresses of up to 0.7 GPa. Like dislocations repeat every 39 Å on a glide plane, which makes a split or spread core narrower than a lone one. One dislocation takes the defect.", "method": "Plane-wave PAW DFT in our DFT code, at 0 K, with no vibrations or spin–orbit coupling. Every run has a cutoff of 330 eV (the middle of its fade, and below the program's default for many elements), with our DFT code's larger frozen core for Cu, and Gaussian smearing of 0.25 eV. PBEsol relaxed the structures, at its own lattice. The values in r²SCAN and RPBE are single points on those, scaled to each one's own volume. Each supercell's energy follows our DFT code's search for lower electronic states, magnetic ones included. The reference is a perfect supercell of 288 atoms with the same length along the line. Forces are under 0.02 eV/Å, with the atoms over 10 Å across the line from the defect held, on a 1×1×2 k-mesh that is shifted by a quarter step. Half-shifted meshes of 2×2×7 and 3×3×7 in the two cells, run from the same moments with no new search, change PBEsol's binding by -0.02 eV, which is added to each method's value. They also decide between places within 0.08 eV.", "search": "At the core the learned potential PET-MAD made 47 relaxations, from unlike sites and from random leaps. DFT relaxed 5 structures: the lowest of those and some sites picked for their strain or bonding. The perfect crystal was searched likewise, with 1 in DFT.", "known_errors": "This kind of calculation narrowly missed its check against measurements. r²SCAN gave 9 of 13 bindings within a factor of 1.5 (median error 18%), while H in Al, N in Fe, O in Ta and Ag in Al were 36 to 70% too weak. Differences between like cases had 13 of 16 signs right, but a median error of 53%, where 50% was allowed. That covers only the hosts Al, Fe, Ni, Cu, Ag, Ta and W. In a test with embedded-atom potentials, this cell bound a vacancy 16% more strongly in Al and 26% more strongly in Cu than a cell over twice as wide. In 5 DFT repeats, a line at least half as long again changed the binding by 0.015 eV (3%) on average. In 11 random cases, a search twice as wide and from another seed changed none by over 0.03 eV (3%). On nine bindings in Al, Cu, Mo and W, eight of them in smaller cells, r²SCAN in VASP differed by 0.012 eV (2%) on average, and by at most 0.035 eV (9%). On 27 in Al, Nb and Ta it differed by 0.029 eV (4%) on average, and most for Fe, whose moments differed too: by 0.12 eV (14%) in Ta, and by 0.23 eV in Nb, where our DFT code found no binding. In 58 tests of r²SCAN, PBEsol and RPBE on small cells, these settings gave forces within 0.5% of those at 600 eV with the default cores.", "binding_energy_eV": {"PBEsol": 0.32, "r²SCAN": 0.32, "RPBE": 0.21}, "agreement": "All find attraction. They span 0.11 eV, or 39% of their mean size.", "by_place": {"about": "PBEsol's binding at each unlike place that it relaxed, on the relaxations' mesh, plus the finer meshes' change of the best place's binding. So the other rows can be 0.1 eV off.", "columns": ["x from the core's middle (Å)", "y", "the clean site's volume (% over the crystal's)", "nearest atoms", "binding (eV)"], "rows": [[4.1, 1.3, 5.9, "13 Cu at 2.53–2.92 Å", 0.32], [-4.0, 3.3, 3.7, "12 Cu at 2.56–2.70 Å", 0.29], [15.9, -0.4, 0.0, "12 Cu at 2.58–2.59 Å", 0.01, "between the dislocations"], [-4.8, -2.8, -2.6, "12 Cu at 2.51–2.60 Å", -0.21], [4.8, -0.7, -2.5, "13 Cu at 2.48–3.09 Å", -0.26]]}, "structures_in_PBEsol": {"about": "Of the main states. Atoms are given in Å from the guest, with z along the line, and at the core y normal to {111}. The crystal's nearest neighbours are 2.52 Å apart. A Löwdin charge depends on its basis, and suits only a comparison of the two places.", "clean_core": {"atoms_unlike_the_crystal's_by_common_neighbour_analysis_in_4.36_ang_of_line": {"bcc": 2, "hcp": 10, "other": 8}}, "at_the_core": {"ang_from_the_core's_middle": 4.3, "side": "away from the extra half-plane (stretched)", "clean_site's_Voronoi_volume_percent_over_the_crystal's": 5.9, "nearest_atoms": "13 Cu at 2.53–2.92 Å", "ang_off_its_site": 0.04, "host_atoms_that_moved_over_0.3_bonds": 0, "Lowdin_charge_e": -0.55, "moment_added_to_the_cell_muB": 0.0, "atoms": ["Ta 0.00 0.00 0.00", "Cu -0.52 -2.18 -1.17", "Cu 0.73 -2.16 1.17", "Cu 1.32 2.13 0.61", "Cu 1.41 0.04 2.17", "Cu -1.38 0.00 -2.20", "Cu -1.43 2.08 0.64", "Cu -0.06 2.07 -1.60", "Cu 1.38 0.07 -2.28", "Cu -1.43 0.02 2.27", "Cu 2.72 0.12 -0.09", "Cu -2.74 0.03 0.06", "Cu -1.66 -2.07 0.98", "Cu 1.87 -2.01 -0.98", "Cu -0.04 2.02 2.76", "Cu -2.72 2.02 -1.56", "Cu 2.60 2.13 -1.61", "Cu -2.88 -2.05 -1.25"]}, "in_the_perfect_crystal": {"nearest_atoms": "12 Cu at 2.58 Å", "ang_off_its_site": 0.0, "host_atoms_that_moved_over_0.3_bonds": 0, "Lowdin_charge_e": -0.59, "moment_added_to_the_cell_muB": 0.0, "atoms": ["Ta 0.00 0.00 0.00", "Cu 1.29 0.00 -2.23", "Cu -1.29 0.00 2.23", "Cu 1.30 0.00 2.23", "Cu -1.30 0.00 -2.23", "Cu 0.00 2.11 -1.49", "Cu 0.00 -2.11 1.49", "Cu -1.29 2.11 0.74", "Cu -2.58 0.00 0.00", "Cu 2.58 0.00 0.00", "Cu 1.29 -2.11 -0.74", "Cu 1.29 2.11 0.74", "Cu -1.29 -2.11 -0.74", "Cu 0.00 -2.06 -2.89", "Cu 0.00 2.06 2.89", "Cu 2.52 2.06 -1.46", "Cu -2.52 -2.06 1.46", "Cu 2.52 -2.06 1.46", "Cu -2.52 2.06 -1.46"]}}, "run_times": ["PBEsol relaxation of the host alone in the dipole's cell, with a search for lower electronic states, in our DFT code (744 atoms): 177 s on one H200.", "a search of a defect's sites and shapes, with the learned potential PET-MAD, 2 runs (288 to 744 atoms): 104 to 277 s each on 16 vCPUs (AMD EPYC).", "PBEsol relaxation of the defect in the dipole's cell, with a search for lower electronic states, in our DFT code, 4 runs (744 atoms): 180 to 187 s each on one H200.", "PBEsol relaxation of the defect in the dipole's cell, with a search for lower electronic states, in our DFT code (744 atoms): 193 s on one H100.", "PBEsol single point of the host alone in the dipole's cell, on a finer mesh, in our DFT code (744 atoms): 81 s on one H200.", "PBEsol single point of the defect in the dipole's cell, on a finer mesh, in our DFT code (744 atoms): 120 s on one H100.", "PBEsol single point of the defect in the dipole's cell, on a finer mesh, in our DFT code (744 atoms): 99 s on one H200.", "r²SCAN single point of the defect in the dipole's cell, with a search for lower electronic states, in our DFT code (744 atoms): 299 s on one H200.", "r²SCAN single point of the host alone in the dipole's cell, with a search for lower electronic states, in our DFT code (744 atoms): 252 s on one H200.", "RPBE single point of the defect in the dipole's cell, with a search for lower electronic states, in our DFT code (744 atoms): 184 s on one H200.", "RPBE single point of the host alone in the dipole's cell, with a search for lower electronic states, in our DFT code (744 atoms): 149 s on one H200.", "PBEsol relaxation of the host alone in the perfect supercell, with a search for lower electronic states, in our DFT code (288 atoms): 675 s on 16 vCPUs (AMD EPYC).", "PBEsol relaxation of the defect in the perfect supercell, with a search for lower electronic states, in our DFT code (288 atoms): 765 s on 16 vCPUs (AMD EPYC).", "PBEsol single point of the host alone in the perfect supercell, on a finer mesh, in our DFT code (288 atoms): 26 s on one H200.", "PBEsol single point of the defect in the perfect supercell, on a finer mesh, in our DFT code (288 atoms): 31 s on one H200.", "r²SCAN single point of the defect in the perfect supercell, with a search for lower electronic states, in our DFT code (288 atoms): 1,213 s on 16 vCPUs (AMD EPYC).", "r²SCAN single point of the host alone in the perfect supercell, with a search for lower electronic states, in our DFT code (288 atoms): 1,146 s on 16 vCPUs (AMD EPYC).", "RPBE single point of the defect in the perfect supercell, with a search for lower electronic states, in our DFT code (288 atoms): 827 s on 16 vCPUs (AMD EPYC).", "RPBE single point of the host alone in the perfect supercell, with a search for lower electronic states, in our DFT code (288 atoms): 707 s on 16 vCPUs (AMD EPYC)."]}